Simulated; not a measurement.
{"title": "Si (adatom) + In (top layer) → Si (top layer) + In (adatom), on InN(11-20)", "sort": "incorporation of an adatom", "process": "epitaxy on InN from the vapour, or its doping, pretreatment or contamination", "equation": "Si (adatom) + In (top layer) → Si (top layer) + In (adatom)", "surface": "InN(11-20): the unreconstructed a-plane. It is clean.", "series": [{"series": "incorporation of an adatom, as the crystal changes (dopant: Si; its sublattice: cation sites; face: (11-20); cover: none)", "what_changes": "the crystal", "here": "InN"}, {"series": "incorporation of an adatom, as the face changes (dopant: Si; its sublattice: cation sites; crystal: InN; cover: none)", "what_changes": "the face", "here": "(11-20)"}, {"series": "incorporation of an adatom, as the dopant changes (its sublattice: cation sites; crystal: InN; face: (11-20); cover: none)", "what_changes": "the dopant", "here": "Si"}], "method": {"slab": "The slab has 5 atomic layers, and was built at the bulk's r²SCAN+rVV10 lattice constants. Its lowest layer is held, as is the underside's ending of H. The top's reconstruction and cover were chosen, and weren't tested against others. For this record DFT relaxed all but the 32 held atoms of the slab's 97 (In₄₀SiN₄₀H₁₆), in a periodic cell of 12.25 by 11.41 Å at 90° (1.40 nm²) that is 22.5 Å high.", "dft": "Plane-wave PAW DFT in our DFT code, with a cutoff of 510 eV (around which the plane waves fade out), a 2×2 mesh of k-points shifted from Γ by 0.5 and 0.5 of a step, Gaussian smearing of 0.02 eV and a dipole correction. Structures were converged on r²SCAN+rVV10's own forces, to 0.03 eV/Å unless a doubt says otherwise, by our optimiser, in which a learned potential only chooses the next point. Each energy is then a single point with a search for lower electronic states, magnetic ones included. The values in HSE06-D3(BJ), rev-vdW-DF2 and RPBE are such single points on r²SCAN+rVV10's structures, and not those methods' own minima or saddles. RPBE has no dispersion term, so can put a state that dispersion binds, as it does a large adsorbed molecule, far too high.", "search": "Where a state's sites or forms were searched, that was done with the potential PET-MAD (PET-MAD-S 1.6, learned from r²SCAN without spin), with D3(BJ) added. DFT relaxed the lowest few, and its lowest is given, passing over any that were seen to have split or swapped atoms. A lower form may exist."}, "known_errors": ["This sort of energy hasn't been checked against measurements.", "On our structures, mostly of non-metals, VASP's single points repeated 133 of r²SCAN+rVV10's barriers to 0.008 eV on average (1% of their mean size), and 159 reaction energies to 0.012 eV (1%). A finer k-mesh moved such values by under 0.01 eV on average (under 1%), and by 0.17 eV at most.", "Energies are electronic ones, extrapolated to no smearing, with no zero-point, thermal or entropy terms and no spin–orbit coupling. They hold for this slab and coverage, and the slab's size wasn't varied for this case."], "doubts": ["Some of these results are doubtful; see the notes after them."], "values": [{"quantity": "incorporation energy", "definition": "The change in energy as an adatom of Si and one In atom of the top layer swap roles, which is negative where that is favoured. Each adatom is in the lowest place that was found near the site, other than those in which it enters the lattice, which can be lower. No path between the two was calculated.", "eV": {"r²SCAN+rVV10": -3.18, "HSE06-D3(BJ)": -3.27, "rev-vdW-DF2": -2.97, "RPBE": -2.97}, "agreement": "The slab's 3 methods with dispersion agree on the sign, and span 0.30 eV, or 9% of r²SCAN+rVV10's value. RPBE, without dispersion, has the same sign as r²SCAN+rVV10."}], "states": {"about": "All of these are r²SCAN+rVV10's, unless a key names another method. An atom's number is its place in the cell, and a bonded neighbour is any atom within about 1.3 times the sum of the covalent radii, which at a saddle can be a mere contact. A slab's gap and edges are those of the whole thin slab at its k-points, surface states and underside included, so they aren't the material's own. Those points omit Γ, so they can overstate even the slab's gap, and serve only to compare states. The dipole is the whole cell's, and is positive where its positive end is on top.", "each": [{"state": "Si as an adatom", "formula": "In₄₀SiN₄₀H₁₆", "forms_relaxed_by_dft": 5, "bonded_neighbours_Å": {"Si97": "N12 1.65, N7 1.67, In13 2.50", "In10": "N12 2.32, N24 2.36, N8 2.50"}, "bader_charges_e": {"Si97": 2.14, "In10": 0.8}, "gap_eV": {"r²SCAN+rVV10": 0.73, "HSE06-D3(BJ)": 1.03}, "band_edges_from_the_vacuum_eV": {"r²SCAN+rVV10": {"highest_filled": -4.54, "lowest_empty": -3.81}, "HSE06-D3(BJ)": {"highest_filled": -4.56, "lowest_empty": -3.53}}, "dipole_e_Å": 0.48, "positions_Å": "N7 5.17 5.29 14.49; N8 11.06 5.11 14.49; In10 8.64 5.19 15.06; N12 7.57 7.21 14.60; In13 4.75 8.82 14.66; N24 8.31 4.95 12.74; Si97 6.02 6.68 14.82"}, {"state": "Si in the top layer, and the In atom that it displaced as an adatom nearby", "formula": "In₄₀SiN₄₀H₁₆", "forms_relaxed_by_dft": 8, "bonded_neighbours_Å": {"In97": "N3 2.29, In9 2.86, In5 2.87, In21 3.17", "Si10": "N7 1.65, N12 1.67, N24 1.72"}, "bader_charges_e": {"In97": 0.44, "Si10": 2.97}, "gap_eV": {"r²SCAN+rVV10": 0.71, "HSE06-D3(BJ)": 1.09}, "band_edges_from_the_vacuum_eV": {"r²SCAN+rVV10": {"highest_filled": -4.6, "lowest_empty": -3.89}, "HSE06-D3(BJ)": {"highest_filled": -4.68, "lowest_empty": -3.6}}, "dipole_e_Å": 0.5, "positions_Å": "N3 1.11 2.22 14.55; In5 5.13 2.99 14.67; N7 5.49 5.07 14.16; In9 1.03 5.79 14.71; Si10 6.91 5.86 13.88; N12 7.09 7.49 14.21; In21 2.12 2.87 12.66; N24 8.09 5.14 12.85; In97 2.53 3.58 15.73"}]}, "notes_on_the_results": {"doubts": ["The slab is bonded otherwise in the state “Si in the top layer, and the In atom that it displaced as an adatom nearby” than in “Si as an adatom” (N12–In13 formed), so the energy between them includes that rebuilding."]}, "run_times": ["relaxations with the learned potential PET-MAD and D3(BJ), 2 runs (97 atoms): 106 to 147 s each on 8 vCPUs (Intel Xeon).", "r²SCAN+rVV10 relaxation in our DFT code, with the learned potential PET-MAD choosing the steps, 15 runs (97 atoms): 60 to 1,126 s each on 16 vCPUs (AMD EPYC, Intel Xeon).", "r²SCAN+rVV10 single point in our DFT code, with a search for lower electronic states, 15 runs (97 atoms): 139 to 487 s each on 16 vCPUs (AMD EPYC, Intel Xeon).", "rev-vdW-DF2 single point in our DFT code, with a search for lower electronic states, 2 runs (97 atoms): 224 to 264 s each on 16 vCPUs (AMD EPYC, Intel Xeon).", "RPBE single point in our DFT code, with a search for lower electronic states, 2 runs (97 atoms): 144 to 245 s each on 16 vCPUs (AMD EPYC, Intel Xeon).", "HSE06-D3(BJ) single point in our DFT code, with a search for lower electronic states, 2 runs (97 atoms): 466 to 877 s each on 16 vCPUs (AMD EPYC, Intel Xeon)."]}